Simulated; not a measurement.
{"formula": "Sc8NiGa3", "space_group": "P6_3mc", "property": "magnetic ground state among collinear orders", "method": {"name": "r²SCAN", "program": "dft", "known_error": "On metals with no moment on V to Ni or in an f shell in our tests, it told rightly whether a magnet has a net moment or is an antiferromagnet in 4 of 7, gave moments to 7 of 18 that have no magnetic order, and made weak magnets' moments several times too large. Its competing phases and elements may have used any of our builds. Put on one zero, their energies agreed within 0.13 meV per atom in nine of ten, but about one magnetic run in fifty ended in another state."}, "notes": ["The moments are spins alone, and a site's is that within a sphere whose radius is about 0.4 of its atom's shortest bond.", "A label such as Sc1 counts that element's sites, in the structure's order."], "caution": "Some of these results are doubtful; see the notes after them.", "values": {"magnetic_order": "antiferromagnetic", "kind_of_order_is_decided_in_this_method": true, "net_moment_μB_per_formula_unit": 0.0, "site_moments_μB": {"Sc1": [0.23, -0.23], "Sc3": [0.03, -0.03]}, "list_of_orders": [{"order": "the ground state's order (spins opposed in 2/3 of the Sc1–Sc1 pairs at 9.41 Å)", "energy_meV_per_magnetic_atom": -4.4}, {"order": "parallel spins", "energy_meV_per_magnetic_atom": 0}]}, "structure": {"cell": {"a": 9.415, "c": 6.27}, "sites": [["Sc", "2a", 0, 0, 0], ["Sc", "2b", "1/3", "2/3", 0.1114], ["Sc", "6c", 0.1724, 0.8276, 0.7695], ["Sc", "6c", 0.4706, 0.5294, 0.4802], ["Ni", "2b", "1/3", "2/3", 0.7161], ["Ga", "6c", 0.1645, 0.8355, 0.2395]], "relaxed_in": "r²SCAN", "starting_structure": "a guess, made by putting other elements into another crystal's structure, and relaxing or resizing it with learned potentials"}, "ground_state": {"method": "r²SCAN", "program": "dft", "energy_above_hull_meV_per_atom": 0}, "notes_on_the_results": {"notes": ["By their coarse meshes of k-points, the list's energies can be several meV off.", "Spins are parallel out to 6.27 Å, and opposed in half of the Sc1–Sc1 pairs at 9.41 Å and in 2/3 at 9.92 Å. The spins form alternating (100) layers, 8.2 Å apart. DFT often gives a metal weak moments that the real one lacks, so this one's may not be real.", "This is the lowest state found from seven collinear starts. The list's distances and energies, per magnetic atom, are from rougher runs with fewer k-points, on the structure relaxed from parallel spins. With the full k-points, and relaxed only where that promised a gain, this state lies 4.3 meV per magnetic atom below parallel spins. Relaxing this order promised next to no gain, so its structure is the one to which the parallel start relaxed. The atoms that count as magnetic here are 1/8 of the Sc."]}}